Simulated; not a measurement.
{"material": "Fd-3m HfW₂(100) on I-4 Cu₂ZnSnS₄(100)", "family": "metals on semiconductors and insulators", "design": {"substrate": "Cu2ZnSnS4", "film": "HfW2", "fit": 1}, "method": "One abrupt interface between two stoichiometric slabs in vacuum, at 0 K, with the film strained to the substrate. Indices are on the axes of each space group's standard setting. Each crystal was relaxed beforehand in r²SCAN+rVV10 in VASP. The learned potential PET-MAD ranked its faces and endings, and with D3 chose the arrangement, and but for magnetic metals and some other magnets set the film's thinning and inner displacements and each slab's far face, which DFT holds as they are. r²SCAN+rVV10 in our DFT code (PAW, 480 eV, dipole correction) relaxed up to 6 Å on each side of the interface, and the same atoms of each slab alone, for up to three pairs of endings. The values are those of the pair with the highest work of separation less the cost of its two cuts, which is the potential's less what the bare slabs gain in DFT. Band edges are those of the unstrained bulk crystals in HSE06, plus any spin–orbit shift from r²SCAN in VASP, lined up by the atoms' potentials in each slab's middle, and followed to the interface along any field there.", "check_against_measurements": {"summary": "The barriers were compared with published measurements on 249 pairs, whatever face was measured and with a pair's two barriers related by its measured gap, and were 0.45 eV off for electrons and 0.53 for holes (root mean square), with the largest misses on wide gaps. Their differences between two substrates under one metal beat predicting none, though for electrons only narrowly without the gaps of over 5 eV, but those between two metals on one substrate didn't: they were 0.44 eV off against 0.38, though 70% of those measured at 0.2 eV or more had the right sign. The works were compared with those of 62 pairs, mostly from liquid drops on ceramics or glass and then raised by 28% (the median by which the solid metals' calculated surface energies exceed their liquids' measured surface tensions), and were 0.76 J/m² too high on average, most of all on nitrides, SiC and diamond, and their differences were worse than predicting none (1.04 against 0.54 J/m²). The dipole is unchecked. Where two metals' barriers were calculated to differ by 0.65 eV or more, the measured difference was typically a third of that, so a ranking of metals is the calculation's, and may not hold in real contacts. The 25 electron barriers that were calculated at 0.6 eV or less, with 1.5 eV or more for holes, were 0.5 eV too low on average. About a fifth of the library was added after this comparison: most of its magnets, ordered alloys and semimetals, every crystal of over 24 atoms, and those with Pr, Nd or a noble gas. Eleven electron barriers with those metals, seven of them Cr's, were then 0.77 eV off, or 0.43 without Cr on BN, which was 2.2 eV too low. Three more were stopped unfinished.", "properties": {"electron barrier": {"bar": "missed, with an error in a change of substrate of 0.63 eV, against a bar of 0.40 and 1.31 for predicting no change", "least_change_taken_as_resolved": "0.65 eV"}, "hole barrier": {"bar": "missed, with an error in a change of substrate of 0.80 eV, against a bar of 0.40 and 1.71 for predicting no change", "least_change_taken_as_resolved": "0.8 eV"}}, "failed": {"a barrier's change between two metals on one substrate": "an error of 0.44 eV, against a bar of 0.40 and 0.38 for predicting no change", "work of separation": "an error in a change of 1.04 J/m², against a bar of 0.45 and 0.54 for predicting no change"}}, "warnings": ["Nothing tests how far the two crystals would react in time, or whether this interface could be grown. Other faces, endings or oxygen contents can give very different values."], "caution": "Some of these results are doubtful; see the notes after them.", "substrate": {"formula": "Cu2ZnSnS4", "space_group": "I-4", "lattice_lengths_A": [5.396, 5.396, 10.769], "face": "(100)", "cells_in_the_ending": 1, "outer_planes_before_relaxing": "S₂, Cu₂ZnSn at 1.4 Å, S₄ at 2.8 Å (the cut goes through a plane of S₄, and leaves it partly filled, with S₂)", "on_the_relaxed_bare_face": "each element's outermost atom lies at a depth of 0.0 Å for S, 1.2 Å for Sn, 1.4 Å for Zn and 1.6 Å for Cu", "hse06_gap_eV": 1.33, "r2scan_rvv10_gap_without_spin_orbit_coupling_eV": 0.49, "spin_orbit_coupling_included": true, "bare_ionisation_energy_eV": 5.66, "bare_electron_affinity_eV": 4.33}, "film": {"formula": "HfW2", "space_group": "Fd-3m", "lattice_lengths_A": [7.558, 7.558, 7.558], "face": "(100)", "cells_in_the_ending": 1, "outer_planes_before_relaxing": "Hf, W₂ at 0.9 Å, Hf at 1.9 Å, W₂ at 2.8 Å", "on_the_relaxed_bare_face": "each element's outermost atom lies at a depth of 0.0 Å for Hf and 0.7 Å for W", "note": "The lattice lengths are the unstrained crystal's, and the bare levels the strained film's.", "bare_work_function_eV": 3.85}, "fit": "2 cells of HfW₂(100) on 1 of Cu₂ZnSnS₄(100), with [011] along [010], in 58.1 Å² and 114 atoms; the film is strained by +1.0% and +0.8% in the plane and −0.7% along its normal", "values": {"electron_barrier_eV": 0.35, "hole_barrier_eV": 0.98, "work_of_separation_J_per_m2": 3.81, "shortest_distance_across_A": 2.35, "interface_dipole_eV": -0.83}, "standard_errors": {}, "definitions": {"electron_barrier_eV": "The substrate's conduction edge less the Fermi level.", "hole_barrier_eV": "The Fermi level less the substrate's valence edge.", "work_of_separation_J_per_m2": "The energy to part the interface into two relaxed slabs, with the film still strained.", "shortest_distance_across_A": "The shortest distance between an atom of the substrate and one of the film.", "interface_dipole_eV": "How far joining raises the film's levels against the substrate's, from where a common vacuum level puts them."}, "search": ["the learned potential PET-MAD, with D3's dispersion, relaxed 32 placings of 4 pairs of endings, and has a work of separation of 3.63 J/m² for this one", "Cu₂ZnSnS₄ ends, before relaxing and in one cell of its face, in S₂, Cu₂ZnSn at 1.4 Å, S₄ at 2.8 Å (the cut goes through a plane of S₄, and leaves it partly filled, with S₂)", "HfW₂ ends, before relaxing and in one cell of its face, in Hf, W₂ at 0.9 Å, Hf at 1.9 Å, W₂ at 2.8 Å"], "other_endings": ["in the same DFT with Cu₂ZnSnS₄ ending in another arrangement of the same planes, which ranks 0.19 J/m² behind: electron barrier 0.29 eV, hole barrier 1.04 eV, dipole −1.65 eV and work of separation 3.57 J/m², with a bare ionisation energy of 6.54 eV for Cu₂ZnSnS₄ and W–S nearest across (its joined cell's furthest atom, of Zn, moved 2.11 Å; less sure, for a rearranged joined cell and the start of a reaction or of mixing)", "in the same DFT with Cu₂ZnSnS₄ ending in another arrangement of the same planes and HfW₂ ending in W₂, Hf at 0.9 Å, W₂ at 1.9 Å, Hf at 2.8 Å, which ranks 1.06 J/m² behind: electron barrier 0.49 eV, hole barrier 0.84 eV, dipole −1.55 eV and work of separation 2.71 J/m², with a bare ionisation energy of 6.54 eV for Cu₂ZnSnS₄, a bare work function of 4.16 eV for HfW₂ and W–S nearest across (its joined cell's furthest atom, of S, moved 2.29 Å; less sure, for a rearranged joined cell and the start of a reaction or of mixing)"], "bonding": "shortest distance across 2.35 Å (W–S, the film's atom first); contacts within 1.17 times their covalent radii and 0.7 Å of both atoms' shortest: W–S 6.9 per nm² at 2.35–2.58 Å, Hf–S 12.0 per nm² at 2.53–3.10 Å, W–Cu 6.9 per nm² at 2.58–2.71 Å, W–Zn 3.4 per nm² at 2.76–2.98 Å, W–Sn 3.4 per nm² at 2.80 Å, Hf–Zn 1.7 per nm² at 2.92 Å, Hf–Cu 8.6 per nm² at 2.98–3.19 Å, Hf–Sn 5.2 per nm² at 3.09–3.19 Å", "structure": {"cell_A": [[5.396, 0.0, 0.0], [0.0, 10.769, 0.0], [0.0, 0.0, 50.4]], "symbols": "S S Cu Cu Zn Sn S S S S Cu Cu Zn Sn S S S S Cu Cu Zn Sn S S S S Cu Cu Zn Sn S S S S Cu Cu Zn Sn S S S S Cu Cu Zn Sn S S S S Cu Cu Zn Sn S S S S Cu Cu Zn Sn S S S S Cu Cu Zn Sn S S W W Hf W W Hf W W Hf W W Hf W W Hf W W Hf W W Hf W W Hf W W Hf W W Hf W W Hf W W Hf W W Hf W W Hf", "substrate_atoms": 72, "positions_from_the_learned_potential_A": [[3.37, 6.27, 7.09], [1.84, 4.8, 6.98], [0.35, 10.39, 8.96], [2.26, 3.33, 8.57], [5.39, 5.52, 8.37], [2.12, 8.34, 8.2], [1.5, 1.41, 9.51], [4.07, 4.08, 9.66], [4.01, 9.3, 9.67], [1.25, 6.74, 9.88], [2.71, 5.37, 10.98], [5.34, 8.12, 11.12], [2.77, 10.75, 10.97], [0.04, 2.68, 11.06], [4.07, 6.67, 12.33], [1.29, 9.52, 12.34], [1.46, 4.08, 12.44], [4.01, 1.29, 12.46], [5.4, 0.0, 13.73], [2.7, 2.69, 13.73], [5.4, 5.38, 13.73], [2.7, 8.08, 13.73], [1.39, 1.3, 15.01], [3.97, 4.08, 15.04], [4.13, 9.47, 15.13], [1.31, 6.68, 15.16], [2.7, 5.38, 16.43], [5.4, 8.08, 16.43], [2.7, 0.0, 16.43], [5.4, 2.69, 16.43], [4.09, 6.68, 17.7], [1.27, 9.47, 17.74], [1.43, 4.08, 17.83], [4.0, 1.3, 17.86], [5.4, 0.0, 19.13], [2.7, 2.69, 19.13], [5.4, 5.38, 19.13], [2.7, 8.08, 19.13], [1.39, 1.3, 20.4], [3.97, 4.08, 20.44], [4.13, 9.47, 20.52], [1.31, 6.68, 20.56], [2.7, 5.38, 21.83], [5.4, 8.08, 21.83], [2.7, 0.0, 21.83], [5.4, 2.69, 21.83], [4.09, 6.68, 23.1], [1.27, 9.47, 23.13], [1.43, 4.08, 23.22], [4.0, 1.3, 23.26], [5.4, 0.0, 24.53], [2.7, 2.69, 24.53], [5.4, 5.38, 24.53], [2.7, 8.08, 24.53], [1.4, 1.3, 25.72], [3.92, 4.15, 25.81], [4.14, 9.47, 25.94], [1.3, 6.67, 25.99], [2.68, 5.39, 27.32], [5.33, 8.02, 27.29], [2.62, 10.75, 27.17], [5.26, 2.58, 27.08], [3.96, 6.77, 28.63], [1.32, 9.44, 28.47], [1.48, 3.72, 28.52], [3.9, 1.34, 28.75], [0.3, 10.02, 30.41], [1.75, 1.82, 29.96], [0.11, 5.31, 29.15], [3.16, 9.67, 30.35], [3.47, 4.31, 31.05], [1.31, 6.92, 30.5], [4.4, 3.12, 43.42], [4.4, 0.22, 43.41], [1.7, 4.36, 42.58], [3.04, 1.67, 41.71], [0.36, 1.67, 41.71], [4.4, 4.36, 40.77], [1.7, 0.32, 39.83], [1.7, 3.02, 39.83], [4.39, 1.67, 38.9], [0.35, 4.36, 37.94], [3.05, 4.36, 37.94], [1.7, 1.67, 37.0], [4.4, 3.01, 36.08], [4.39, 0.31, 36.05], [1.73, 4.35, 35.14], [3.05, 1.68, 34.18], [0.34, 1.67, 34.18], [4.5, 4.36, 33.36], [1.7, 0.37, 32.26], [1.7, 3.01, 32.31], [4.4, 1.72, 31.38], [4.4, 8.5, 43.42], [4.4, 5.61, 43.41], [1.7, 9.75, 42.58], [3.04, 7.06, 41.71], [0.36, 7.06, 41.71], [4.4, 9.75, 40.77], [1.7, 5.71, 39.83], [1.7, 8.4, 39.83], [4.39, 7.05, 38.9], [0.35, 9.75, 37.94], [3.05, 9.75, 37.94], [1.7, 7.05, 37.0], [4.38, 8.41, 36.04], [4.4, 5.72, 36.07], [1.69, 9.76, 35.09], [3.03, 7.05, 34.16], [0.31, 7.06, 34.17], [4.4, 9.76, 33.2], [1.69, 5.59, 32.42], [1.61, 8.46, 32.36], [4.26, 6.96, 31.34]], "relaxed_positions_A": [[3.37, 6.27, 7.09], [1.84, 4.8, 6.98], [0.35, 10.39, 8.96], [2.26, 3.33, 8.57], [5.39, 5.52, 8.37], [2.12, 8.34, 8.2], [1.5, 1.41, 9.51], [4.07, 4.08, 9.66], [4.01, 9.3, 9.67], [1.25, 6.74, 9.88], [2.71, 5.37, 10.98], [5.34, 8.12, 11.12], [2.77, 10.75, 10.97], [0.04, 2.68, 11.06], [4.07, 6.67, 12.33], [1.29, 9.52, 12.34], [1.46, 4.08, 12.44], [4.01, 1.29, 12.46], [5.4, 0.0, 13.73], [2.7, 2.69, 13.73], [5.4, 5.38, 13.73], [2.7, 8.08, 13.73], [1.39, 1.3, 15.01], [3.97, 4.08, 15.04], [4.13, 9.47, 15.13], [1.31, 6.68, 15.16], [2.7, 5.38, 16.43], [5.4, 8.08, 16.43], [2.7, 0.0, 16.43], [5.4, 2.69, 16.43], [4.09, 6.68, 17.7], [1.27, 9.47, 17.74], [1.43, 4.08, 17.83], [4.0, 1.3, 17.86], [5.4, 0.0, 19.13], [2.7, 2.69, 19.13], [5.4, 5.38, 19.13], [2.7, 8.08, 19.13], [1.39, 1.3, 20.4], [3.97, 4.08, 20.44], [4.13, 9.47, 20.52], [1.31, 6.68, 20.56], [2.7, 5.38, 21.83], [5.4, 8.08, 21.83], [2.7, 0.0, 21.83], [5.4, 2.69, 21.83], [4.09, 6.68, 23.1], [1.27, 9.47, 23.13], [1.43, 4.08, 23.22], [4.0, 1.3, 23.26], [5.4, 0.0, 24.53], [2.7, 2.69, 24.53], [5.4, 5.38, 24.53], [2.7, 8.08, 24.53], [1.38, 1.32, 25.69], [3.9, 4.16, 25.8], [4.16, 9.42, 25.98], [1.35, 6.65, 26.0], [2.79, 5.46, 27.4], [5.41, 7.94, 27.37], [2.67, 10.81, 27.13], [5.32, 2.69, 27.07], [4.29, 6.49, 28.78], [1.27, 9.58, 28.43], [1.49, 3.79, 28.48], [3.93, 1.42, 28.64], [0.17, 9.89, 30.45], [1.58, 1.79, 29.93], [0.18, 4.67, 30.14], [3.07, 9.73, 30.28], [3.27, 4.16, 30.96], [1.54, 7.04, 30.39], [4.33, 3.14, 43.33], [4.33, 0.24, 43.32], [1.63, 4.38, 42.49], [2.97, 1.69, 41.62], [0.29, 1.69, 41.62], [4.33, 4.38, 40.68], [1.63, 0.34, 39.74], [1.63, 3.03, 39.74], [4.32, 1.69, 38.81], [0.28, 4.38, 37.85], [2.97, 4.38, 37.85], [1.62, 1.69, 36.91], [4.31, 3.03, 35.98], [4.32, 0.34, 35.96], [1.65, 4.37, 35.05], [2.95, 1.69, 34.09], [0.25, 1.7, 34.09], [4.38, 4.4, 33.25], [1.6, 0.37, 32.2], [1.54, 3.02, 32.21], [4.26, 1.73, 31.31], [4.33, 8.52, 43.33], [4.33, 5.63, 43.32], [1.63, 9.77, 42.49], [2.97, 7.08, 41.62], [0.29, 7.07, 41.62], [4.33, 9.76, 40.68], [1.63, 5.72, 39.74], [1.63, 8.42, 39.74], [4.32, 7.07, 38.81], [0.28, 9.76, 37.85], [2.97, 9.76, 37.85], [1.62, 7.07, 36.91], [4.32, 8.42, 35.98], [4.33, 5.74, 35.99], [1.62, 9.78, 35.03], [2.97, 7.08, 34.1], [0.28, 7.07, 34.09], [4.32, 9.78, 33.15], [1.63, 5.65, 32.28], [1.58, 8.49, 32.3], [4.31, 7.07, 31.24]], "largest_force_eV_per_A": 0.037}, "notes_on_the_results": {"known_limit": "Against measurements of liquid metals on crystals with a gap, this method's works of separation did worse than predicting no change. They are those of ideal, clean faces, and can be many times the measured ones, above all on diamond, SiC and nitrides. Our DFT code often warns that a k-mesh, which is shifted off Γ, lacks the crystal's symmetry. For 107 bulk crystals with that warning, the HSE06 gaps were within 0.1 eV of VASP's. Its effect on the slabs is untested. ", "warnings": ["Cu₂ZnSnS₄'s bare levels, and so the dipole, are those of its partly filled plane, and may be far from a real surface's. So may the line-up, where the crystals hardly bond.", "The joined cell has rearranged, moving an atom of Sn in Cu₂ZnSnS₄ by 1.7 Å, and another search could end elsewhere.", "The crystals have begun to react or mix, and the values include that. These atoms have lost at least half of their shortest bonds to their own crystal, and are bonded to the other: 1 Cu of Cu₂ZnSnS₄ (from S to W), 1 S of Cu₂ZnSnS₄ (from Cu to W) and 1 S of Cu₂ZnSnS₄ (from Sn to W)."]}, "run_times": ["structure search with the learned potential PET-MAD and D3 (114 atoms): 431 s on 16 vCPUs (AMD EPYC).", "r²SCAN+rVV10 potentials and edges of a bulk crystal in our DFT code (8 atoms): 14 s on 16 vCPUs (AMD EPYC).", "HSE06 band edges of a bulk crystal in our DFT code (8 atoms): 19 s on 16 vCPUs (AMD EPYC).", "r²SCAN+rVV10 relaxation of a slab in our DFT code, 7 runs (42 to 114 atoms): 85 to 742 s each on 16 vCPUs (AMD EPYC).", "r²SCAN+rVV10 single point of a slab in our DFT code, 7 runs (42 to 114 atoms): 54 to 596 s each on 16 vCPUs (AMD EPYC, Intel Xeon)."]}